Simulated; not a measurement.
{"series": "The 180° wall on (010), with the tetragonal pattern kept and the polar layers in register, moving so that each oxygen stays within its own tetrahedron of cations, in Hf₀.₅Zr₀.₅O₂ (ordered, in planes that alternate along c), with Zr in place of Hf, neutral, at (0, 0, 0) of the non-polar parent's cell", "what_changes": "the biaxial strain", "about": "These values are gathered from the members' own records, and the series may have further members that aren't given here. A pair of members is compared in the methods that have both. The methods disagree on it if two put it in opposite orders, each by more than any stated margin, and it's otherwise too close to tell if one is within that margin. Signs are counted likewise. A percentage is null where the mean size is within the margin. Agreement between methods doesn't show that they're right.", "quantities": [{"quantity": "the defect's binding energy to the wall, in eV", "methods_and_checks": ["Plane-wave PAW DFT at 0 K in the DFT code. The structures are r²SCAN+rVV10's, and the other methods are single points on those, scaled to their own lattices. No measured binding energy was found. In cells of 1.5 to 2.25 times the area, those of 54 cases in wurtzites changed on average by 7% of their mean size (one more took another form), three in PbTiO₃ by 27% and nine in HfO₂ by 23%."], "members": [{"member": "−2%", "r²SCAN": 0.073, "PBEsol": 0.066, "LDA": 0.079, "HSE06": 0.057}, {"member": "−1%", "r²SCAN": 0.026, "LDA": 0.03, "HSE06": 0.021}, {"member": "0%", "r²SCAN": 0.023, "PBEsol": 0.019, "LDA": 0.022}, {"member": "+1%", "r²SCAN": 0.018, "PBEsol": 0.016, "LDA": 0.018, "HSE06": 0.016}]}, {"quantity": "the barrier of the step through the defect, as the mean of its two directions, less the clean wall's, in eV", "methods_and_checks": ["Plane-wave PAW DFT at 0 K in the DFT code. The structures are r²SCAN+rVV10's, and the other methods are single points on those, scaled to their own lattices. These barriers are for a periodic cell, and none has been checked against a measurement. In AlN eight defects' effects on one changed by 100% of their mean size, on average, in a cell of twice the area."], "members": [{"member": "−2%", "note": "The LDA's value may leave out a well halfway through the step.", "r²SCAN+rVV10": 0.025, "PBEsol": 0.022, "LDA": 0.025, "HSE06": 0.018}, {"member": "−1%", "note": "The LDA's value may leave out a well halfway through the step.", "r²SCAN+rVV10": -0.016, "PBEsol": -0.012, "LDA": 0.003, "HSE06": -0.022}, {"member": "0%", "note": "The LDA's value may leave out a well halfway through the step.", "r²SCAN+rVV10": -0.027, "r²SCAN": -0.033, "PBEsol": -0.022, "LDA": -0.012, "HSE06": -0.031}, {"member": "+1%", "note": "The LDA's value may leave out a well halfway through the step.", "r²SCAN+rVV10": -0.038, "r²SCAN": -0.044, "PBEsol": -0.032, "LDA": -0.023, "HSE06": -0.042}]}, {"quantity": "the highest climb to pass the defect, in the harder direction, less the clean wall's barrier, in eV", "methods_and_checks": ["Plane-wave PAW DFT at 0 K in the DFT code. The structures are r²SCAN+rVV10's, and the other methods are single points on those, scaled to their own lattices. These barriers are for a periodic cell, and none has been checked against a measurement. In AlN eight defects' effects on one changed by 100% of their mean size, on average, in a cell of twice the area."], "members": [{"member": "−2%", "note": "The LDA's value may leave out a well halfway through the step.", "r²SCAN+rVV10": 0.084, "r²SCAN": 0.079, "PBEsol": 0.071, "LDA": 0.087, "HSE06": 0.059}, {"member": "−1%", "note": "The LDA's value may leave out a well halfway through the step.", "r²SCAN+rVV10": 0.035, "r²SCAN": 0.031, "PBEsol": 0.029, "LDA": 0.038, "HSE06": 0.022}, {"member": "0%", "note": "The LDA's value may leave out a well halfway through the step.", "r²SCAN+rVV10": 0.029, "r²SCAN": 0.027, "PBEsol": 0.023, "LDA": 0.029, "HSE06": 0.021}, {"member": "+1%", "note": "The LDA's value may leave out a well halfway through the step.", "r²SCAN+rVV10": 0.023, "PBEsol": 0.018, "HSE06": 0.017}]}]}